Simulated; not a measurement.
{"series": "Adsorption of Ti(NMe2)4 on rutile TiO₂(110)", "what_changes": "how the surface is ended", "about": "These values are gathered from the members' own records, and the series may have further members that aren't given here. A pair of members is compared in the methods that have both. The methods disagree on it if two put it in opposite orders, each by more than any stated margin, and it's otherwise too close to tell if one is within that margin. Signs are counted likewise. A percentage is null where the mean size is within the margin. Agreement between methods doesn't show that they're right.", "quantities": [{"quantity": "adsorption energy, in eV", "methods_and_checks": ["Plane-wave PAW DFT, with one adsorbate in a periodic slab's cell. A learned potential proposed the poses, r²SCAN+rVV10 relaxed the best, and the other functionals took its lowest structure, which they relaxed again on metals and left as it was elsewhere, so another form may be lower in them. Each value is for the lowest structure found in which the adsorbate stays whole, counted from the clean slab and the free adsorbate, and is negative for binding. A member that reacted in every start, or in effect in its lowest structure, is missing. Reactions weren't searched for and no barrier was calculated, so a member with no remark on a lower product may be only metastable too. Members can also differ in their cell, as each one's coverage shows, and unlike surfaces in their slab's thickness and in how fully they're ended."], "members": [{"member": "bare rutile TiO₂(110)", "note": "0.9 per nm²; N bonded to the surface's Ti at 2.09 Å, with 1 Ti–N bond much stretched; the search also met a lower product of a reaction, at -3.46 eV in r²SCAN+rVV10; its class is unchecked against measurements; its own record has a doubt", "r²SCAN+rVV10": -1.47, "rev-vdW-DF2": -1.09, "RPBE-D3": -1.35, "HSE06-D3": -1.62, "ωB97M-V": -1.55}, {"member": "chlorinated rutile TiO₂(110), with 2.6 terminal Cl and 2.6 bridging Cl per nm²", "note": "0.9 per nm²; H partly bonded to the surface's Ti at 2.54 Å; its class is unchecked against measurements; its own record has a doubt", "r²SCAN+rVV10": -1.2, "rev-vdW-DF2": -1.06, "RPBE-D3": -1.16, "HSE06-D3": -1.13}, {"member": "fluorinated rutile TiO₂(110), with 5.2 terminal F and 5.2 bridging F per nm²", "note": "0.9 per nm²; Ti bonded to the surface's F at 2.12 Å; counted from a metastable form of the clean slab; the search also met a lower product of a reaction, at -2.85 eV in r²SCAN+rVV10; that product may have a partly filled band, so its energy may depend more than usual on the coverage; its class is unchecked against measurements; its own record has a doubt", "r²SCAN+rVV10": -1.75, "rev-vdW-DF2": -1.48, "RPBE-D3": -1.58, "HSE06-D3": -1.42}], "agreement": {"margin": 0.05, "all methods": {"on_each_member's_sign": {"agree": 3, "disagree": 0}, "on_each_pair's_order": {"agree": 1, "disagree": 1, "too_close_to_tell": 1}}, "rev-vdW-DF2 against r²SCAN+rVV10": {"on_each_member's_sign": {"agree": 3, "disagree": 0}, "on_each_pair's_order": {"agree": 2, "disagree": 0, "too_close_to_tell": 1}, "mean_difference": 0.263, "mean_absolute_difference_as_percent_of_the_mean_size": 17.9, "mean_absolute_difference_in_changes_between_members_as_percent_of_their_mean_size": 43.6}, "RPBE-D3 against r²SCAN+rVV10": {"on_each_member's_sign": {"agree": 3, "disagree": 0}, "on_each_pair's_order": {"agree": 3, "disagree": 0}, "mean_difference": 0.11, "mean_absolute_difference_as_percent_of_the_mean_size": 7.5, "mean_absolute_difference_in_changes_between_members_as_percent_of_their_mean_size": 23.6}, "HSE06-D3 against r²SCAN+rVV10": {"on_each_member's_sign": {"agree": 3, "disagree": 0}, "on_each_pair's_order": {"agree": 2, "disagree": 1}, "mean_difference": 0.0833, "mean_absolute_difference_as_percent_of_the_mean_size": 12.4, "mean_absolute_difference_in_changes_between_members_as_percent_of_their_mean_size": 87.3}}}]}